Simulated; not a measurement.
{"material": "Fm-3m ErAs(100) on Fm-3m PbS(100)", "family": "metals on semiconductors and insulators", "design": {"substrate": "PbS", "film": "ErAs", "fit": 1}, "method": "One abrupt interface between two stoichiometric slabs in vacuum, at 0 K, with the film strained to the substrate. Indices are on the axes of each space group's standard setting. Each crystal was relaxed beforehand in r²SCAN+rVV10 in VASP. The learned potential PET-MAD ranked its faces and endings, and with D3 chose the arrangement, and but for magnetic metals and some other magnets set the film's thinning and inner displacements and each slab's far face, which DFT holds as they are. r²SCAN+rVV10 in our DFT code (PAW, 480 eV, dipole correction) relaxed up to 6 Å on each side of the interface, and the same atoms of each slab alone, for up to three pairs of endings. The values are those of the pair with the highest work of separation less the cost of its two cuts, which is the potential's less what the bare slabs gain in DFT. Band edges are those of the unstrained bulk crystals in HSE06, plus any spin–orbit shift, lined up by the atoms' potentials in each slab's middle, and followed to the interface along any field there. The spin–orbit shifts of PbS are HSE06's own, on that build. They're how far the whole zone's edges move, against the mean potential, when the coupling is turned on.", "check_against_measurements": {"summary": "The barriers were compared with published measurements on 249 pairs, whatever face was measured and with a pair's two barriers related by its measured gap, and were 0.45 eV off for electrons and 0.53 for holes (root mean square), with the largest misses on wide gaps. Their differences between two substrates under one metal beat predicting none, though for electrons only narrowly without the gaps of over 5 eV, but those between two metals on one substrate didn't: they were 0.44 eV off against 0.38, though 70% of those measured at 0.2 eV or more had the right sign. The works were compared with those of 62 pairs, mostly from liquid drops on ceramics or glass and then raised by 28% (the median by which the solid metals' calculated surface energies exceed their liquids' measured surface tensions), and were 0.76 J/m² too high on average, most of all on nitrides, SiC and diamond, and their differences were worse than predicting none (1.04 against 0.54 J/m²). The dipole is unchecked. Where two metals' barriers were calculated to differ by 0.65 eV or more, the measured difference was typically a third of that, so a ranking of metals is the calculation's, and may not hold in real contacts. The 25 electron barriers that were calculated at 0.6 eV or less, with 1.5 eV or more for holes, were 0.5 eV too low on average. About a fifth of the library was added after this comparison: most of its magnets, ordered alloys and semimetals, every crystal of over 24 atoms, and those with Pr, Nd or a noble gas. Eleven electron barriers with those metals, seven of them Cr's, were then 0.77 eV off, or 0.43 without Cr on BN, which was 2.2 eV too low. Three more were stopped unfinished.", "properties": {"electron barrier": {"bar": "missed, with an error in a change of substrate of 0.63 eV, against a bar of 0.40 and 1.31 for predicting no change", "least_change_taken_as_resolved": "0.65 eV"}, "hole barrier": {"bar": "missed, with an error in a change of substrate of 0.80 eV, against a bar of 0.40 and 1.71 for predicting no change", "least_change_taken_as_resolved": "0.8 eV"}}, "failed": {"a barrier's change between two metals on one substrate": "an error of 0.44 eV, against a bar of 0.40 and 0.38 for predicting no change", "work of separation": "an error in a change of 1.04 J/m², against a bar of 0.45 and 0.54 for predicting no change"}}, "known_limit": "Against measurements of liquid metals on crystals with a gap, this method's works of separation did worse than predicting no change. They are those of ideal, clean faces, and can be many times the measured ones, above all on diamond, SiC and nitrides. Where our DFT code holds a lanthanide's 4f shell in the core, it uses pslibrary's PAW files with an added f projector. That projector was set by agreement with VASP, so a repeat in VASP isn't wholly independent. Our DFT code often warns that a k-mesh, which is shifted off Γ, lacks the crystal's symmetry. For 107 bulk crystals with that warning, the HSE06 gaps were within 0.1 eV of VASP's. Its effect on the slabs is untested.", "warnings": ["The 4f electrons of Er are held in the core, as for a trivalent atom, by pslibrary's PAW files with an added f projector that was set by agreement with VASP.", "Nothing tests how far the two crystals would react in time, or whether this interface could be grown. Other faces, endings or oxygen contents can give very different values."], "caution": "Some of these results are doubtful; see the notes after them.", "substrate": {"formula": "PbS", "space_group": "Fm-3m", "lattice_lengths_A": [5.944, 5.944, 5.944], "face": "(100)", "cells_in_the_ending": 1, "outer_planes_before_relaxing": "PbS, PbS at 3.0 Å", "on_the_relaxed_bare_face": "each element's outermost atom lies at a depth of 0.0 Å for Pb and 0.0 Å for S", "hse06_gap_eV": 0.3, "r2scan_rvv10_gap_without_spin_orbit_coupling_eV": 0.59, "spin_orbit_coupling_included": true, "bare_ionisation_energy_eV": 4.4, "bare_electron_affinity_eV": 4.1}, "film": {"formula": "ErAs", "space_group": "Fm-3m", "lattice_lengths_A": [5.739, 5.739, 5.739], "face": "(100)", "cells_in_the_ending": 1, "outer_planes_before_relaxing": "ErAs, ErAs at 2.9 Å", "on_the_relaxed_bare_face": "each element's outermost atom lies at a depth of 0.0 Å for As and 0.2 Å for Er", "note": "The lattice lengths are the unstrained crystal's, and the bare levels the strained film's.", "bare_work_function_eV": 4.13}, "fit": "1 cell of ErAs(100) on 1 of PbS(100), with [01-1] along [011], in 17.7 Å² and 26 atoms; the film is strained by +3.6% and +3.6% in the plane and −0.9% along its normal", "values": {"electron_barrier_eV": null, "hole_barrier_eV": null, "work_of_separation_J_per_m2": 1.42, "shortest_distance_across_A": 2.71, "interface_dipole_eV": null}, "standard_errors": {"electron_barrier_eV": null, "hole_barrier_eV": null, "interface_dipole_eV": null}, "definitions": {"electron_barrier_eV": "The substrate's conduction edge less the Fermi level.", "hole_barrier_eV": "The Fermi level less the substrate's valence edge.", "work_of_separation_J_per_m2": "The energy to part the interface into two relaxed slabs, with the film still strained.", "shortest_distance_across_A": "The shortest distance between an atom of the substrate and one of the film.", "interface_dipole_eV": "How far joining raises the film's levels against the substrate's, from where a common vacuum level puts them.", "standard_errors": "Rough allowances for tied endings, a field in a slab, charge in r²SCAN's bands or a semimetal's gap on the k-mesh. They aren't statistical, and leave out the method's own error."}, "search": ["the learned potential PET-MAD, with D3's dispersion, relaxed 32 placings, and has a work of separation of 1.34 J/m² for this one", "PbS ends, before relaxing and in one cell of its face, in PbS, PbS at 3.0 Å", "ErAs ends, before relaxing and in one cell of its face, in ErAs, ErAs at 2.9 Å", "the potential has no spin, and was given Y in place of Er"], "other_endings": [], "bonding": "shortest distance across 2.71 Å (Er–S, the film's atom first); contacts within 1.17 times their covalent radii and 0.7 Å of both atoms' shortest: Er–S 5.7 per nm² at 2.71 Å, As–Pb 5.7 per nm² at 2.87 Å", "structure": {"cell_A": [[4.203, 0.0, 0.0], [0.0, 4.203, 0.0], [0.0, 0.0, 50.4]], "symbols": "Pb S Pb S Pb S Pb S Pb S Pb S Pb S Pb S Er As Er As Er As Er As Er As", "substrate_atoms": 16, "positions_from_the_learned_potential_A": [[2.11, 2.1, 7.54], [0.01, 0.01, 7.59], [0.0, 4.2, 10.37], [2.11, 2.1, 10.32], [2.1, 2.1, 13.47], [0.0, 0.0, 13.47], [0.0, 0.0, 16.45], [2.1, 2.1, 16.45], [2.1, 2.1, 19.42], [0.0, 0.0, 19.42], [0.0, 0.0, 22.39], [2.1, 2.1, 22.39], [2.1, 2.09, 25.31], [0.0, 0.01, 25.29], [4.2, 4.18, 28.4], [2.1, 2.07, 28.5], [2.1, 2.06, 42.72], [0.01, 4.16, 42.86], [0.01, 4.16, 39.95], [2.1, 2.06, 39.91], [2.11, 2.06, 37.05], [0.01, 4.16, 37.05], [0.0, 4.16, 34.18], [2.1, 2.06, 34.16], [2.1, 2.06, 31.26], [4.2, 4.17, 31.3]], "relaxed_positions_A": [[2.11, 2.1, 7.54], [0.01, 0.01, 7.59], [0.0, 4.2, 10.37], [2.11, 2.1, 10.32], [2.1, 2.1, 13.47], [0.0, 0.0, 13.47], [0.0, 0.0, 16.45], [2.1, 2.1, 16.45], [2.1, 2.1, 19.42], [0.0, 0.0, 19.42], [0.0, 0.0, 22.39], [2.1, 2.1, 22.39], [2.1, 2.09, 25.3], [0.0, 0.0, 25.27], [4.2, 4.18, 28.4], [2.1, 2.07, 28.52], [2.1, 2.07, 42.62], [-0.0, 4.17, 42.76], [-0.0, 4.17, 39.85], [2.1, 2.07, 39.82], [2.1, 2.07, 36.95], [0.0, 4.17, 36.95], [0.0, 4.17, 34.12], [2.1, 2.07, 34.11], [2.1, 2.07, 31.23], [4.2, 4.17, 31.28]], "largest_force_eV_per_A": 0.01}, "notes_on_the_results": {"warnings": ["Spin–orbit coupling may close or invert PbS's gap, so its edges may be out by a few tenths of an eV.", "ErAs has few states at its Fermi level, which its faces, strain or doping can therefore move, and it's calculated without spin–orbit coupling. On this k-mesh its slab shows a gap of 0.13 eV, within which that level is unsure, and the standard errors allow half of it.", "The comparison with measurements had no search of the whole zone, and took every spin–orbit shift from r²SCAN, so it doesn't test how the edges of PbS are found here."], "why_null": "Values of electron_barrier_eV, hole_barrier_eV and interface_dipole_eV that aren't known to be sound are left out."}, "run_times": ["structure search with the learned potential PET-MAD and D3 (26 atoms): 108 s on 16 vCPUs (AMD EPYC).", "r²SCAN+rVV10 potentials and edges of a bulk crystal in our DFT code (2 atoms): 5 s on 16 vCPUs (AMD EPYC).", "HSE06 band edges of a bulk crystal in our DFT code (2 atoms): 8 s on 16 vCPUs (AMD EPYC).", "r²SCAN+rVV10 relaxation of a slab in our DFT code, 3 runs (10 to 26 atoms): 15 to 58 s each on 16 vCPUs (AMD EPYC).", "r²SCAN+rVV10 single point of a slab in our DFT code, 3 runs (10 to 26 atoms): 25 to 147 s each on 16 vCPUs (AMD EPYC).", "HSE06 band edges of PbS, at listed points and over the zone, in our DFT code (2 atoms): 9 s on 16 vCPUs (AMD EPYC).", "HSE06 band edges of PbS over the zone, without and with spin–orbit coupling, each started from r²SCAN, in our DFT code (2 atoms): 54 s on 16 vCPUs (Intel Xeon)."]}